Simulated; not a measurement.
{"material": "P6₃/mmc Ti(10-10) on Pnma BiCuS₂(001)", "family": "metals on semiconductors and insulators", "design": {"substrate": "BiCuS2", "film": "Ti", "fit": 1}, "method": "One abrupt interface between two stoichiometric slabs in vacuum, at 0 K, with the film strained to the substrate. Indices are on the axes of each space group's standard setting. Each crystal was relaxed beforehand in r²SCAN+rVV10 in VASP. The learned potential PET-MAD ranked its faces and endings, and with D3 chose the arrangement, and but for magnetic metals and some other magnets set the film's thinning and inner displacements and each slab's far face, which DFT holds as they are. r²SCAN+rVV10 in our DFT code (PAW, 480 eV, dipole correction) relaxed up to 6 Å on each side of the interface, and the same atoms of each slab alone, for up to three pairs of endings. The values are those of the pair with the highest work of separation less the cost of its two cuts, which is the potential's less what the bare slabs gain in DFT. Band edges are those of the unstrained bulk crystals in HSE06, plus any spin–orbit shift from r²SCAN in VASP, lined up by the atoms' potentials in each slab's middle, and followed to the interface along any field there.", "check_against_measurements": {"summary": "The barriers were compared with published measurements on 249 pairs, whatever face was measured and with a pair's two barriers related by its measured gap, and were 0.45 eV off for electrons and 0.53 for holes (root mean square), with the largest misses on wide gaps. Their differences between two substrates under one metal beat predicting none, though for electrons only narrowly without the gaps of over 5 eV, but those between two metals on one substrate didn't: they were 0.44 eV off against 0.38, though 70% of those measured at 0.2 eV or more had the right sign. The works were compared with those of 62 pairs, mostly from liquid drops on ceramics or glass and then raised by 28% (the median by which the solid metals' calculated surface energies exceed their liquids' measured surface tensions), and were 0.76 J/m² too high on average, most of all on nitrides, SiC and diamond, and their differences were worse than predicting none (1.04 against 0.54 J/m²). The dipole is unchecked. Where two metals' barriers were calculated to differ by 0.65 eV or more, the measured difference was typically a third of that, so a ranking of metals is the calculation's, and may not hold in real contacts. The 25 electron barriers that were calculated at 0.6 eV or less, with 1.5 eV or more for holes, were 0.5 eV too low on average. About a fifth of the library was added after this comparison: most of its magnets, ordered alloys and semimetals, every crystal of over 24 atoms, and those with Pr, Nd or a noble gas. Eleven electron barriers with those metals, seven of them Cr's, were then 0.77 eV off, or 0.43 without Cr on BN, which was 2.2 eV too low. Three more were stopped unfinished.", "properties": {"electron barrier": {"bar": "missed, with an error in a change of substrate of 0.63 eV, against a bar of 0.40 and 1.31 for predicting no change", "least_change_taken_as_resolved": "0.65 eV"}, "hole barrier": {"bar": "missed, with an error in a change of substrate of 0.80 eV, against a bar of 0.40 and 1.71 for predicting no change", "least_change_taken_as_resolved": "0.8 eV"}}, "failed": {"a barrier's change between two metals on one substrate": "an error of 0.44 eV, against a bar of 0.40 and 0.38 for predicting no change", "work of separation": "an error in a change of 1.04 J/m², against a bar of 0.45 and 0.54 for predicting no change"}}, "warnings": ["Nothing tests how far the two crystals would react in time, or whether this interface could be grown. Other faces, endings or oxygen contents can give very different values."], "caution": "Some of these results are doubtful; see the notes after them.", "substrate": {"formula": "BiCuS2", "space_group": "Pnma", "lattice_lengths_A": [6.179, 3.892, 14.384], "face": "(001)", "cells_in_the_ending": 1, "outer_planes_before_relaxing": "CuS, S at 1.2 Å, Bi at 1.7 Å", "on_the_relaxed_bare_face": "each element's outermost atom lies at a depth of 0.0 Å for S, 0.7 Å for Cu and 1.7 Å for Bi", "hse06_gap_eV": 1.2, "r2scan_rvv10_gap_without_spin_orbit_coupling_eV": 0.73, "spin_orbit_coupling_included": true, "bare_ionisation_energy_eV": 6.04, "bare_electron_affinity_eV": 4.83}, "film": {"formula": "Ti", "space_group": "P6_3/mmc", "lattice_lengths_A": [2.93, 2.93, 4.638], "face": "(10-10)", "cells_in_the_ending": 1, "outer_planes_before_relaxing": "Ti, Ti at 0.8 Å, Ti at 2.5 Å", "note": "The lattice lengths are the unstrained crystal's, and the bare levels the strained film's.", "bare_work_function_eV": 4.03}, "fit": "7 cells of Ti(10-10) on 4 of BiCuS₂(001), with [1-211] along [1-20], in 96.2 Å² and 198 atoms; the film is strained by +3.4% and −2.2% in the plane and +0.1% along its normal", "values": {"electron_barrier_eV": 0.33, "hole_barrier_eV": 0.87, "work_of_separation_J_per_m2": 3.74, "shortest_distance_across_A": 2.3, "interface_dipole_eV": -1.13}, "standard_errors": {}, "definitions": {"electron_barrier_eV": "The substrate's conduction edge less the Fermi level.", "hole_barrier_eV": "The Fermi level less the substrate's valence edge.", "work_of_separation_J_per_m2": "The energy to part the interface into two relaxed slabs, with the film still strained.", "shortest_distance_across_A": "The shortest distance between an atom of the substrate and one of the film.", "interface_dipole_eV": "How far joining raises the film's levels against the substrate's, from where a common vacuum level puts them."}, "search": ["the learned potential PET-MAD, with D3's dispersion, relaxed 32 placings, and has a work of separation of 3.98 J/m² for this one", "BiCuS₂ ends, before relaxing and in one cell of its face, in CuS, S at 1.2 Å, Bi at 1.7 Å", "Ti ends, before relaxing and in one cell of its face, in Ti, Ti at 0.8 Å, Ti at 2.5 Å"], "other_endings": [], "bonding": "shortest distance across 2.30 Å (Ti–S, the film's atom first); contacts within 1.17 times their covalent radii and 0.7 Å of both atoms' shortest: Ti–S 27.0 per nm² at 2.30–2.80 Å, Ti–Cu 14.6 per nm² at 2.56–2.97 Å, Ti–Bi 1.0 per nm² at 3.01 Å", "structure": {"cell_A": [[7.784, 6.179, 0.0], [-7.784, 6.179, 0.0], [0.0, 0.0, 53.76]], "symbols": "S Cu S Bi Bi S Cu S S Cu S Bi Bi S Cu S S Cu S Bi Bi S Cu S S Cu S Bi Bi S Cu S S Cu S Bi Bi S Cu S S Cu S Bi Bi S Cu S S Cu S Bi Bi S Cu S S Cu S Bi Bi S Cu S S Cu S Bi Bi S Cu S S Cu S Bi Bi S Cu S S Cu S Bi Bi S Cu S S Cu S Bi Bi S Cu S S Cu S Bi Bi S Cu S S Cu S Bi Bi S Cu S S Cu S Bi Bi S Cu S S Cu S Bi Bi S Cu S Ti Ti Ti Ti Ti Ti Ti Ti Ti Ti Ti Ti Ti Ti Ti Ti Ti Ti Ti Ti Ti Ti Ti Ti Ti Ti Ti Ti Ti Ti Ti Ti Ti Ti Ti Ti Ti Ti Ti Ti Ti Ti Ti Ti Ti Ti Ti Ti Ti Ti Ti Ti Ti Ti Ti Ti Ti Ti Ti Ti Ti Ti Ti Ti Ti Ti Ti Ti Ti Ti", "substrate_atoms": 128, "positions_from_the_learned_potential_A": [[-0.97, 11.51, 7.12], [-0.97, 7.44, 7.82], [-2.92, 8.42, 8.3], [4.86, 4.76, 8.82], [-0.98, 7.65, 10.8], [-0.97, 10.16, 11.28], [4.86, 4.66, 12.34], [-2.92, 6.93, 12.45], [-2.92, 10.02, 14.47], [-2.92, 7.75, 14.58], [-0.97, 7.03, 15.64], [-0.97, 10.7, 16.17], [-2.92, 7.84, 17.95], [4.86, 5.32, 18.48], [-0.97, 10.79, 19.53], [-0.97, 8.51, 19.65], [6.81, 5.42, 21.66], [-0.97, 7.7, 21.78], [-2.92, 8.41, 22.83], [4.86, 4.75, 23.36], [-0.97, 7.61, 25.14], [-0.97, 10.12, 25.67], [4.86, 4.66, 26.72], [-2.92, 6.93, 26.84], [-2.92, 10.02, 28.85], [-2.92, 7.75, 28.97], [-1.01, 6.99, 29.93], [-0.6, 10.62, 30.93], [-2.55, 8.47, 32.89], [5.69, 4.78, 33.78], [-0.52, 8.0, 34.54], [-1.05, 5.84, 35.1], [2.92, 5.33, 7.12], [-4.86, 7.44, 7.82], [0.98, 2.24, 8.3], [0.97, 4.76, 8.82], [-4.87, 7.65, 10.8], [2.92, 3.98, 11.28], [0.97, 4.66, 12.34], [-6.81, 6.93, 12.45], [0.97, 3.84, 14.47], [0.97, 1.57, 14.58], [-4.86, 7.03, 15.64], [2.92, 4.52, 16.17], [0.97, 1.66, 17.95], [0.97, 5.32, 18.48], [2.92, 4.61, 19.53], [2.92, 2.34, 19.65], [2.92, 5.42, 21.66], [-4.86, 7.7, 21.78], [0.97, 2.24, 22.83], [0.97, 4.75, 23.36], [-4.86, 7.61, 25.14], [2.92, 3.94, 25.67], [0.97, 4.66, 26.72], [-6.81, 6.93, 26.84], [0.97, 3.84, 28.85], [0.97, 1.57, 28.97], [-4.87, 7.09, 30.02], [3.03, 4.41, 30.47], [0.88, 0.94, 31.86], [1.31, 4.2, 33.58], [3.46, 4.16, 34.44], [-5.46, 7.82, 35.02], [-4.86, 5.33, 7.12], [2.92, 7.44, 7.82], [0.98, 8.42, 8.3], [0.97, 10.94, 8.82], [2.92, 7.65, 10.8], [-4.86, 3.98, 11.28], [0.97, 10.84, 12.34], [0.97, 6.93, 12.45], [0.97, 10.02, 14.47], [0.97, 7.75, 14.58], [2.92, 7.03, 15.64], [-4.86, 4.52, 16.17], [0.97, 7.84, 17.95], [0.97, 11.5, 18.48], [-4.86, 4.61, 19.53], [2.92, 8.51, 19.65], [-4.86, 5.42, 21.66], [2.92, 7.7, 21.78], [0.97, 8.41, 22.83], [0.97, 10.93, 23.36], [2.92, 7.61, 25.14], [-4.86, 3.94, 25.67], [0.97, 10.84, 26.72], [0.97, 6.93, 26.84], [0.97, 10.02, 28.85], [0.97, 7.75, 28.97], [2.91, 6.88, 29.62], [-4.91, 4.51, 30.54], [1.01, 8.13, 32.46], [1.07, 11.06, 35.05], [3.15, 9.56, 33.24], [3.36, 6.8, 34.84], [-0.97, 5.33, 7.12], [-0.97, 1.26, 7.82], [4.87, 8.42, 8.3], [-2.92, 4.76, 8.82], [-0.98, 1.47, 10.8], [-0.97, 3.98, 11.28], [-2.92, 4.66, 12.34], [4.86, 6.93, 12.45], [-2.92, 3.84, 14.47], [4.86, 7.75, 14.58], [-0.97, 0.85, 15.64], [-0.97, 4.52, 16.17], [4.86, 7.84, 17.95], [-2.92, 5.32, 18.48], [-0.97, 4.61, 19.53], [-0.97, 2.34, 19.65], [-0.97, 5.42, 21.66], [-0.97, 1.52, 21.78], [4.86, 8.41, 22.83], [-2.92, 4.75, 23.36], [-0.97, 1.43, 25.14], [-0.97, 3.94, 25.67], [-2.92, 4.66, 26.72], [4.86, 6.93, 26.84], [-2.92, 3.84, 28.85], [4.86, 7.75, 28.97], [-0.99, 0.83, 29.94], [-0.97, 4.54, 30.48], [4.07, 7.36, 31.97], [-3.69, 5.44, 33.46], [-2.25, 3.88, 34.35], [-1.38, 1.81, 34.07], [-6.06, 6.68, 46.64], [0.06, 2.69, 45.82], [2.28, 1.83, 44.27], [0.62, 4.03, 43.42], [-6.05, 6.68, 41.75], [0.07, 2.7, 40.87], [2.25, 1.85, 39.24], [0.72, 4.1, 38.14], [-6.15, 6.54, 36.84], [0.27, 2.76, 35.47], [-1.61, 4.91, 46.64], [-3.28, 7.11, 45.82], [-1.05, 6.24, 44.27], [-2.72, 8.44, 43.42], [-1.6, 4.91, 41.75], [-3.27, 7.11, 40.87], [-1.03, 6.18, 39.29], [-2.68, 8.45, 38.3], [-1.69, 4.55, 36.94], [-3.2, 7.12, 35.48], [0.61, 10.21, 46.64], [6.73, 6.22, 45.82], [-6.61, 5.36, 44.27], [-0.5, 1.38, 43.42], [0.62, 10.21, 41.75], [6.74, 6.23, 40.87], [-6.61, 5.38, 39.29], [-0.6, 1.53, 38.0], [0.42, 10.03, 37.04], [6.83, 6.11, 35.52], [-2.73, 2.26, 46.64], [-4.39, 4.46, 45.82], [-2.16, 3.59, 44.27], [-3.83, 5.79, 43.42], [-2.71, 2.26, 41.75], [-4.38, 4.47, 40.87], [-2.18, 3.61, 39.33], [-3.82, 5.87, 38.24], [4.89, 8.29, 36.19], [-4.42, 4.57, 35.67], [-0.5, 7.56, 46.64], [-2.17, 9.75, 45.82], [0.06, 8.89, 44.27], [6.17, 4.91, 43.42], [-0.49, 7.56, 41.75], [-2.16, 9.76, 40.87], [0.06, 8.88, 39.38], [6.18, 4.96, 38.27], [-0.53, 7.36, 36.97], [-2.15, 9.67, 35.8], [3.95, 5.79, 46.64], [2.28, 7.99, 45.82], [4.51, 7.12, 44.27], [2.84, 9.32, 43.42], [3.96, 5.8, 41.75], [2.29, 8.0, 40.87], [4.51, 7.14, 39.18], [2.91, 9.37, 38.13], [3.98, 5.7, 36.84], [1.88, 8.45, 35.48], [2.83, 3.15, 46.64], [1.17, 5.34, 45.82], [3.4, 4.47, 44.27], [1.73, 6.68, 43.42], [2.85, 3.15, 41.75], [1.18, 5.35, 40.87], [3.43, 4.49, 39.28], [1.77, 6.75, 38.28], [2.92, 3.1, 36.84], [1.3, 5.54, 35.47]], "relaxed_positions_A": [[-0.97, 11.51, 7.12], [-0.97, 7.44, 7.82], [-2.92, 8.42, 8.3], [4.86, 4.76, 8.82], [-0.98, 7.65, 10.8], [-0.97, 10.16, 11.28], [4.86, 4.66, 12.34], [-2.92, 6.93, 12.45], [-2.92, 10.02, 14.47], [-2.92, 7.75, 14.58], [-0.97, 7.03, 15.64], [-0.97, 10.7, 16.17], [-2.92, 7.84, 17.95], [4.86, 5.32, 18.48], [-0.97, 10.79, 19.53], [-0.97, 8.51, 19.65], [6.81, 5.42, 21.66], [-0.97, 7.7, 21.78], [-2.92, 8.41, 22.83], [4.86, 4.75, 23.36], [-0.97, 7.61, 25.14], [-0.97, 10.12, 25.67], [4.86, 4.66, 26.72], [-2.92, 6.93, 26.84], [-2.92, 10.02, 28.85], [-2.92, 7.75, 28.97], [-1.01, 7.0, 29.97], [-0.72, 10.66, 30.77], [-2.59, 8.41, 32.89], [5.6, 4.75, 33.81], [-0.54, 7.96, 34.52], [-1.04, 5.82, 35.1], [2.92, 5.33, 7.12], [-4.86, 7.44, 7.82], [0.98, 2.24, 8.3], [0.97, 4.76, 8.82], [-4.87, 7.65, 10.8], [2.92, 3.98, 11.28], [0.97, 4.66, 12.34], [-6.81, 6.93, 12.45], [0.97, 3.84, 14.47], [0.97, 1.57, 14.58], [-4.86, 7.03, 15.64], [2.92, 4.52, 16.17], [0.97, 1.66, 17.95], [0.97, 5.32, 18.48], [2.92, 4.61, 19.53], [2.92, 2.34, 19.65], [2.92, 5.42, 21.66], [-4.86, 7.7, 21.78], [0.97, 2.24, 22.83], [0.97, 4.75, 23.36], [-4.86, 7.61, 25.14], [2.92, 3.94, 25.67], [0.97, 4.66, 26.72], [-6.81, 6.93, 26.84], [0.97, 3.84, 28.85], [0.97, 1.57, 28.97], [-4.85, 7.09, 30.02], [3.01, 4.43, 30.49], [0.93, 0.98, 31.86], [1.34, 4.27, 33.55], [3.43, 4.26, 34.5], [-5.43, 7.88, 35.06], [-4.86, 5.33, 7.12], [2.92, 7.44, 7.82], [0.98, 8.42, 8.3], [0.97, 10.94, 8.82], [2.92, 7.65, 10.8], [-4.86, 3.98, 11.28], [0.97, 10.84, 12.34], [0.97, 6.93, 12.45], [0.97, 10.02, 14.47], [0.97, 7.75, 14.58], [2.92, 7.03, 15.64], [-4.86, 4.52, 16.17], [0.97, 7.84, 17.95], [0.97, 11.5, 18.48], [-4.86, 4.61, 19.53], [2.92, 8.51, 19.65], [-4.86, 5.42, 21.66], [2.92, 7.7, 21.78], [0.97, 8.41, 22.83], [0.97, 10.93, 23.36], [2.92, 7.61, 25.14], [-4.86, 3.94, 25.67], [0.97, 10.84, 26.72], [0.97, 6.93, 26.84], [0.97, 10.02, 28.85], [0.97, 7.75, 28.97], [2.91, 6.89, 29.63], [-4.94, 4.53, 30.57], [1.03, 8.26, 32.48], [1.05, 11.13, 35.06], [3.26, 9.56, 33.33], [3.33, 6.82, 34.9], [-0.97, 5.33, 7.12], [-0.97, 1.26, 7.82], [4.87, 8.42, 8.3], [-2.92, 4.76, 8.82], [-0.98, 1.47, 10.8], [-0.97, 3.98, 11.28], [-2.92, 4.66, 12.34], [4.86, 6.93, 12.45], [-2.92, 3.84, 14.47], [4.86, 7.75, 14.58], [-0.97, 0.85, 15.64], [-0.97, 4.52, 16.17], [4.86, 7.84, 17.95], [-2.92, 5.32, 18.48], [-0.97, 4.61, 19.53], [-0.97, 2.34, 19.65], [-0.97, 5.42, 21.66], [-0.97, 1.52, 21.78], [4.86, 8.41, 22.83], [-2.92, 4.75, 23.36], [-0.97, 1.43, 25.14], [-0.97, 3.94, 25.67], [-2.92, 4.66, 26.72], [4.86, 6.93, 26.84], [-2.92, 3.84, 28.85], [4.86, 7.75, 28.97], [-0.99, 0.84, 29.97], [-0.98, 4.54, 30.48], [3.98, 7.3, 32.04], [-3.72, 5.51, 33.49], [-2.25, 3.9, 34.35], [-1.37, 1.83, 34.0], [-6.07, 6.69, 46.68], [0.04, 2.7, 45.86], [2.27, 1.84, 44.32], [0.6, 4.04, 43.46], [-6.06, 6.69, 41.8], [0.05, 2.71, 40.92], [2.23, 1.83, 39.3], [0.68, 4.06, 38.16], [-6.16, 6.6, 36.89], [0.28, 2.79, 35.42], [-1.63, 4.92, 46.68], [-3.29, 7.12, 45.86], [-1.06, 6.25, 44.32], [-2.73, 8.45, 43.46], [-1.61, 4.92, 41.8], [-3.28, 7.13, 40.92], [-1.06, 6.18, 39.34], [-2.7, 8.45, 38.31], [-1.71, 4.58, 36.96], [-3.18, 7.14, 35.55], [0.6, 10.22, 46.68], [6.71, 6.23, 45.86], [-6.62, 5.37, 44.32], [-0.51, 1.39, 43.46], [0.61, 10.22, 41.8], [6.72, 6.24, 40.92], [-6.62, 5.37, 39.33], [-0.67, 1.52, 37.99], [0.47, 10.06, 37.08], [6.83, 6.15, 35.48], [-2.74, 2.27, 46.68], [-4.4, 4.47, 45.86], [-2.18, 3.6, 44.32], [-3.85, 5.81, 43.46], [-2.73, 2.28, 41.8], [-4.4, 4.48, 40.92], [-2.18, 3.63, 39.37], [-3.83, 5.88, 38.19], [4.89, 8.28, 36.19], [-4.44, 4.58, 35.7], [-0.52, 7.57, 46.68], [-2.18, 9.76, 45.86], [0.05, 8.9, 44.32], [6.16, 4.92, 43.46], [-0.5, 7.57, 41.8], [-2.17, 9.77, 40.92], [0.05, 8.89, 39.39], [6.19, 4.97, 38.25], [-0.54, 7.38, 37.01], [-2.14, 9.67, 35.82], [3.93, 5.81, 46.68], [2.27, 8.0, 45.86], [4.5, 7.13, 44.32], [2.83, 9.34, 43.46], [3.95, 5.81, 41.8], [2.28, 8.01, 40.92], [4.47, 7.12, 39.28], [2.92, 9.34, 38.13], [4.01, 5.71, 36.89], [1.85, 8.48, 35.49], [2.82, 3.16, 46.68], [1.16, 5.35, 45.86], [3.38, 4.49, 44.32], [1.71, 6.69, 43.46], [2.83, 3.16, 41.8], [1.16, 5.36, 40.92], [3.4, 4.48, 39.33], [1.75, 6.7, 38.3], [2.91, 3.14, 36.91], [1.31, 5.56, 35.51]], "largest_force_eV_per_A": 0.066}, "notes_on_the_results": {"known_limit": "Against measurements of liquid metals on crystals with a gap, this method's works of separation did worse than predicting no change. They are those of ideal, clean faces, and can be many times the measured ones, above all on diamond, SiC and nitrides. BiCuS₂'s gap here, which adds spin–orbit shifts from r²SCAN in VASP to HSE06's edges at a set of k-points, is probably wider than HSE06's own. ", "warnings": ["The joined cell has rearranged, moving an atom of Cu in BiCuS₂ by 2.9 Å, and another search could end elsewhere.", "The crystals have begun to react or mix, and the values include that. These atoms have lost at least half of their shortest bonds to their own crystal, and are bonded to the other: 2 Cu of BiCuS₂ (from S to Ti), 2 S of BiCuS₂ (from Cu to Ti) and 1 Bi of BiCuS₂ (from S to Ti)."]}, "run_times": ["structure search with the learned potential PET-MAD and D3 (198 atoms): 490 s on 16 vCPUs (AMD EPYC).", "r²SCAN+rVV10 potentials and edges of a bulk crystal in our DFT code (16 atoms): 9 s on 16 vCPUs (AMD EPYC).", "HSE06 band edges of a bulk crystal in our DFT code (16 atoms): 8 s on 60 vCPUs (AMD EPYC).", "r²SCAN+rVV10 relaxation of a slab in our DFT code, 3 runs (70 to 198 atoms): 81 to 1,074 s each on 16 vCPUs (Intel Xeon).", "r²SCAN+rVV10 single point of a slab in our DFT code (198 atoms): 715 s on 60 vCPUs (Intel Xeon).", "r²SCAN+rVV10 single point of a slab in our DFT code, 2 runs (70 to 128 atoms): 43 to 204 s each on 16 vCPUs (Intel Xeon)."]}